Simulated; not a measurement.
{"reaction": "RhF6 + SiHCl3 → Rh(SiCl3)F5 + HF", "what": "Silylation in the gas: the SiCl3 of SiHCl3 takes the place of F on Rh, and that leaves with its H.", "about": "One reaction of two uncharged molecules in the gas. The first is a precursor for atomic layer or chemical vapour deposition, a fragment of one or the product of its earlier exchanges, and the other a co-reactant, etchant, by-product or radical that it may meet. Such reactions run where doses overlap, and are only analogues of those on a surface. The reaction was listed by rule, so the same pair may react faster in another way, and its molecules may never have been made. Each is taken as a monomer, though some, such as BH3 and many of Al's, dimerise. Formulas show which atoms are joined, and no multiple bonds.", "method": {"program": "PySCF 2.15.1, in Gaussian basis sets with density fitting. Elements beyond Kr have scalar-relativistic core potentials, and lighter ones no relativity.", "search": "The learned potential OrbMol-v2 searched each molecule's shapes, conformers and spins. It sought the path from random guesses with the bonds half made, and by drawing the free molecules together, and followed each saddle down on both sides. Isomers of one complex are taken to interconvert freely.", "structures": "The lowest few forms of each molecule and the lowest path's saddles were relaxed in ωB97X-D3(BJ), in def2-TZVP with def2-SVP on C and H. So were that path's intermediates, and the reactants' complex and the deepest one where the potential binds them by over 34 kJ/mol, in one whole spin. That functional also gave the harmonic vibrations (by finite differences), the dipoles, the Mayer bond orders and the Hirshfeld charges, whose free atoms are spherical, spin-restricted Hartree–Fock ones."}, "no_result": "No minimum was found in which Rh(SiCl3)F5 stays as it's written. In ωB97X-D3(BJ) the lowest of its 6 starts relaxed to a form in which a new Si–F bond has formed. So no path was sought.", "run_times": ["search over shapes, conformers and spins, with the learned potential OrbMol-v2, 4 runs (2 to 10 atoms): 12 to 66 s each on 4 vCPUs (AMD EPYC, Intel Xeon).", "ωB97X-D3(BJ) relaxations and vibrations, and single points in four functionals, in PySCF, 2 runs (7 to 10 atoms): 8,030 to 13,601 s each on 16 vCPUs (AMD EPYC).", "ωB97X-D3(BJ) relaxations and vibrations, and single points in four functionals, in PySCF (5 atoms): 83 s on 8 vCPUs (Intel Xeon).", "ωB97X-D3(BJ) relaxations and vibrations, and single points in four functionals, in PySCF (2 atoms): 10 s on 4 vCPUs (AMD EPYC)."]}